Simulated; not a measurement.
{"series": "Ordered monolayers: R = 11-aminoundecyl; bare W(110); 4.04 molecules per nm²", "what_changes": "the head", "about": "These values are gathered from the members' own records, and the series may have further members that aren't given here. A pair of members is compared in the methods that have both. The methods disagree on it if two put it in opposite orders, each by more than any stated margin, and it's otherwise too close to tell if one is within that margin. Signs are counted likewise. A percentage is null where the mean size is within the margin. Agreement between methods doesn't show that they're right.", "quantities": [{"quantity": "the energy of the equation, per molecule, in eV", "methods_and_checks": ["Plane-wave PAW DFT in VASP 6.6.1, at 0 K with no vibrations. rev-vdW-DF2 relaxed the structures, and r²SCAN+rVV10, optB88-vdW and BEEF-vdW are single points on those. These calculations missed our marks against measured monolayers, as their changes of work function are off by 69 to 87%, mostly too negative, and their energies are unchecked. A second, harder search of 55 random layers found a packing over 0.1 eV lower for 3 of them, by up to 0.3 eV (16%). It moved their changes of work function, which depend strongly on the packing, by about 0.14 eV (12%) on average, and by up to 1.6 eV."], "members": [{"member": "R–COOH → RCOO* + ½ H₂", "note": "A carboxylate has bent over, and binds through its carbon too, with two single C–O bonds. Its dipole is unlike the upright form's.", "rev-vdW-DF2": -3.1, "r²SCAN+rVV10": -3.24, "optB88-vdW": -3.52, "BEEF-vdW": -2.56}, {"member": "R–PO(OH)₂ → RPO₃H* + ½ H₂", "rev-vdW-DF2": -3.63, "r²SCAN+rVV10": -3.84, "optB88-vdW": -4.09, "BEEF-vdW": -3.02}, {"member": "R–SH → RS* + ½ H₂", "rev-vdW-DF2": -3.36, "r²SCAN+rVV10": -3.57, "optB88-vdW": -3.64, "BEEF-vdW": -2.79}], "agreement": {"margin": 0.1, "all methods": {"on_each_member's_sign": {"agree": 3, "disagree": 0}, "on_each_pair's_order": {"agree": 3, "disagree": 0}}, "r²SCAN+rVV10 against rev-vdW-DF2": {"on_each_member's_sign": {"agree": 3, "disagree": 0}, "on_each_pair's_order": {"agree": 3, "disagree": 0}, "mean_difference": -0.187, "mean_absolute_difference_as_percent_of_the_mean_size": 5.6, "mean_absolute_difference_in_changes_between_members_as_percent_of_their_mean_size": 13.2}, "optB88-vdW against rev-vdW-DF2": {"on_each_member's_sign": {"agree": 3, "disagree": 0}, "on_each_pair's_order": {"agree": 3, "disagree": 0}, "mean_difference": -0.387, "mean_absolute_difference_as_percent_of_the_mean_size": 11.5, "mean_absolute_difference_in_changes_between_members_as_percent_of_their_mean_size": 34.0}, "BEEF-vdW against rev-vdW-DF2": {"on_each_member's_sign": {"agree": 3, "disagree": 0}, "on_each_pair's_order": {"agree": 3, "disagree": 0}, "mean_difference": 0.573, "mean_absolute_difference_as_percent_of_the_mean_size": 17.0, "mean_absolute_difference_in_changes_between_members_as_percent_of_their_mean_size": 13.2}}}, {"quantity": "the change of work function, in eV"}]}